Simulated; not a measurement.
{"material": "P6₃/mmc MoTe₂(0001) on P6₃/mmc Na₃P(0001)", "family": "junctions of semiconductors and insulators", "design": {"substrate": "Na3P", "film": "MoTe2", "fit": 1}, "method": "One abrupt interface between two stoichiometric slabs in vacuum, at 0 K, with the film strained to the substrate. Indices are on the axes of each space group's standard setting. Each crystal was relaxed beforehand in r²SCAN+rVV10 in VASP. The learned potential PET-MAD ranked its faces and endings, and with D3 chose the arrangement, and but for magnetic metals and some other magnets set the film's thinning and inner displacements and each slab's far face, which DFT holds as they are. r²SCAN+rVV10 in our DFT code (PAW, 480 eV, dipole correction) relaxed up to 6 Å on each side of the interface, and the same atoms of each slab alone, for up to three pairs of endings. The values are those of the pair with the highest work of separation less the cost of its two cuts, which is the potential's less what the bare slabs gain in DFT. Band edges are those of the unstrained bulk crystals in HSE06, plus any spin–orbit shift from r²SCAN in VASP, lined up by the atoms' potentials in each slab's middle, and followed to the interface along any field there.", "check_against_measurements": {"summary": "The valence offsets were compared with published measurements on 103 pairs, whatever face was measured, and the conduction offsets on 40, many of them derived from measured gaps. They were 0.91 and 0.93 eV off (root mean square). Half of the valence offsets were within 0.38 eV, but 19 missed by over 1 eV, and the worst by 3.9 eV. Sorted afterwards, those with a face that is said to be made neutral by a partly filled plane, or with a warning of a field, did no better than predicting no change, and those with a gap of over 6 eV were about 1.2 eV off. The work and the dipole are unchecked. About a fifth of the library was added after this comparison: most of its magnets, ordered alloys and semimetals, every crystal of over 24 atoms, and those with Pr, Nd or a noble gas.", "properties": {"valence offset": {"bar": "missed, with a mean error in a change of 0.92 eV, against a bar of 0.35 and 1.76 for predicting no change", "least_change_taken_as_resolved": "0.95 eV"}, "conduction offset": {"bar": "missed, with a mean error in a change of 0.70 eV, against a bar of 0.35 and 1.42 for predicting no change", "least_change_taken_as_resolved": "0.95 eV"}}}, "warnings": ["Nothing tests how far the two crystals would react in time, or whether this interface could be grown. Other faces, endings or oxygen contents can give very different values."], "caution": "Some of these results are doubtful; see the notes after them.", "substrate": {"formula": "Na3P", "space_group": "P6_3/mmc", "lattice_lengths_A": [4.899, 4.899, 8.735], "face": "(0001)", "cells_in_the_ending": 1, "outer_planes_before_relaxing": "Na, NaP at 1.5 Å, Na at 2.9 Å", "on_the_relaxed_bare_face": "each element's outermost atom lies at a depth of 0.0 Å for Na and 1.4 Å for P", "hse06_gap_eV": 1.16, "r2scan_rvv10_gap_without_spin_orbit_coupling_eV": 1.0, "spin_orbit_coupling_included": false, "bare_ionisation_energy_eV": 3.03, "bare_electron_affinity_eV": 1.87}, "film": {"formula": "MoTe2", "space_group": "P6_3/mmc", "lattice_lengths_A": [3.546, 3.546, 14.239], "face": "(0001)", "cells_in_the_ending": 1, "outer_planes_before_relaxing": "Te, Mo at 1.8 Å", "on_the_relaxed_bare_face": "each element's outermost atom lies at a depth of 0.0 Å for Te and 1.7 Å for Mo", "note": "The lattice lengths are the unstrained crystal's, and the bare levels the strained film's.", "hse06_gap_eV": 1.21, "r2scan_rvv10_gap_without_spin_orbit_coupling_eV": 0.9, "spin_orbit_coupling_included": true, "bare_ionisation_energy_eV": 5.28, "bare_electron_affinity_eV": 4.08}, "fit": "7 cells of MoTe₂(0001) on 4 of Na₃P(0001), with [1-540] along [11-20], in 83.1 Å² and 180 atoms; the film is strained by +4.4% and +4.4% in the plane and −2.9% along its normal", "values": {"valence_offset_eV": -0.46, "conduction_offset_eV": -0.4, "work_of_separation_J_per_m2": 0.4, "shortest_distance_across_A": 3.14, "interface_dipole_eV": 1.8, "alignment": "staggered (type II), with the lower conduction edge in MoTe₂ and the higher valence edge in Na₃P"}, "standard_errors": {}, "definitions": {"valence_offset_eV": "The film's valence edge less the substrate's.", "conduction_offset_eV": "The film's conduction edge less the substrate's.", "work_of_separation_J_per_m2": "The energy to part the interface into two relaxed slabs, with the film still strained.", "shortest_distance_across_A": "The shortest distance between an atom of the substrate and one of the film.", "interface_dipole_eV": "How far joining raises the film's levels against the substrate's, from where a common vacuum level puts them."}, "search": ["the learned potential PET-MAD, with D3's dispersion, relaxed 32 placings, and has a work of separation of 0.55 J/m² for this one", "Na₃P ends, before relaxing and in one cell of its face, in Na, NaP at 1.5 Å, Na at 2.9 Å", "MoTe₂ ends, before relaxing and in one cell of its face, in Te, Mo at 1.8 Å"], "other_endings": [], "bonding": "shortest distance across 3.14 Å (Te–Na, the film's atom first); contacts within 1.17 times their covalent radii and 0.7 Å of both atoms' shortest: Te–Na 10.8 per nm² at 3.14–3.47 Å", "structure": {"cell_A": [[9.798, 0.0, 0.0], [-4.899, 8.485, 0.0], [0.0, 0.0, 64.8]], "symbols": "Na Na P Na Na Na P Na Na Na P Na Na Na P Na Na Na P Na Na Na P Na Na Na P Na Na Na P Na Na Na P Na Na Na P Na Na Na P Na Na Na P Na Na Na P Na Na Na P Na Na Na P Na Na Na P Na Na Na P Na Na Na P Na Na Na P Na Na Na P Na Na Na P Na Na Na P Na Na Na P Na Na Na P Na Te Mo Te Te Mo Te Te Mo Te Te Mo Te Te Mo Te Te Mo Te Te Mo Te Te Mo Te Te Mo Te Te Mo Te Te Mo Te Te Mo Te Te Mo Te Te Mo Te Te Mo Te Te Mo Te Te Mo Te Te Mo Te Te Mo Te Te Mo Te Te Mo Te Te Mo Te Te Mo Te Te Mo Te Te Mo Te Te Mo Te Te Mo Te Te Mo Te", "substrate_atoms": 96, "positions_from_the_learned_potential_A": [[2.45, 1.42, 6.64], [0.0, 0.0, 8.12], [-0.0, 2.83, 8.05], [2.44, 1.41, 9.57], [-0.01, 2.83, 10.96], [0.0, 0.0, 12.43], [2.45, 1.41, 12.43], [0.0, 2.83, 13.9], [2.45, 1.41, 15.33], [0.0, 0.0, 16.8], [0.0, 2.83, 16.8], [2.45, 1.41, 18.27], [0.0, 2.83, 19.69], [0.0, 0.0, 21.17], [2.45, 1.41, 21.17], [0.0, 2.83, 22.64], [2.45, 1.41, 24.06], [0.0, 0.0, 25.53], [0.0, 2.83, 25.53], [2.48, 1.44, 27.03], [0.01, 3.03, 28.49], [9.78, 0.01, 29.18], [2.42, 1.43, 29.85], [-0.06, 2.22, 31.4], [0.0, 5.66, 6.64], [-2.45, 4.24, 8.12], [-2.45, 7.07, 8.05], [-0.01, 5.65, 9.57], [-2.46, 7.07, 10.96], [-2.45, 4.24, 12.43], [0.0, 5.66, 12.43], [-2.45, 7.07, 13.9], [0.0, 5.66, 15.33], [-2.45, 4.24, 16.8], [-2.45, 7.07, 16.8], [0.0, 5.66, 18.27], [-2.45, 7.07, 19.69], [-2.45, 4.24, 21.17], [0.0, 5.66, 21.17], [-2.45, 7.07, 22.64], [0.0, 5.66, 24.06], [-2.45, 4.24, 25.53], [-2.45, 7.07, 25.53], [-0.01, 5.66, 26.92], [-2.28, 7.0, 28.49], [-2.39, 4.32, 30.26], [-0.01, 5.67, 29.71], [-3.01, 7.48, 31.4], [7.35, 1.42, 6.64], [4.9, 0.0, 8.12], [4.9, 2.83, 8.05], [7.34, 1.41, 9.57], [4.89, 2.83, 10.96], [4.9, 0.0, 12.43], [7.35, 1.41, 12.43], [4.9, 2.83, 13.9], [7.35, 1.41, 15.33], [4.9, 0.0, 16.8], [4.9, 2.83, 16.8], [7.35, 1.41, 18.27], [4.9, 2.83, 19.69], [4.9, 0.0, 21.17], [7.35, 1.41, 21.17], [4.9, 2.83, 22.64], [7.35, 1.41, 24.06], [4.9, 0.0, 25.53], [4.9, 2.83, 25.53], [7.31, 1.44, 27.03], [4.89, 2.81, 28.52], [0.01, 8.41, 30.31], [7.35, 1.41, 29.85], [4.89, 2.88, 31.44], [4.9, 5.66, 6.64], [2.45, 4.24, 8.12], [2.45, 7.07, 8.05], [4.89, 5.65, 9.57], [2.44, 7.07, 10.96], [2.45, 4.24, 12.43], [4.9, 5.66, 12.43], [2.45, 7.07, 13.9], [4.9, 5.66, 15.33], [2.45, 4.24, 16.8], [2.45, 7.07, 16.8], [4.9, 5.66, 18.27], [2.45, 7.07, 19.69], [2.45, 4.24, 21.17], [4.9, 5.66, 21.17], [2.45, 7.07, 22.64], [4.9, 5.66, 24.06], [2.45, 4.24, 25.53], [2.45, 7.07, 25.53], [4.9, 5.62, 27.04], [2.27, 6.98, 28.48], [2.36, 4.29, 30.28], [4.9, 5.7, 29.86], [3.03, 7.37, 31.4], [-0.01, 5.71, 58.16], [0.69, 3.69, 56.42], [-0.01, 5.72, 54.68], [0.69, 3.7, 51.32], [-0.01, 5.72, 49.57], [0.69, 3.7, 47.82], [-0.01, 5.72, 44.4], [0.69, 3.7, 42.66], [-0.01, 5.72, 40.91], [0.69, 3.69, 37.55], [-0.01, 5.71, 35.81], [0.71, 3.71, 34.08], [-2.81, 8.14, 58.16], [-2.11, 6.12, 56.42], [-2.81, 8.14, 54.68], [-2.11, 6.12, 51.32], [-2.81, 8.14, 49.57], [-2.11, 6.12, 47.82], [-2.81, 8.14, 44.4], [-2.11, 6.12, 42.66], [-2.81, 8.14, 40.91], [-2.11, 6.11, 37.55], [-2.8, 8.13, 35.8], [-2.11, 6.08, 34.08], [6.29, 4.5, 58.16], [6.99, 2.48, 56.42], [6.29, 4.5, 54.68], [6.99, 2.48, 51.32], [6.29, 4.51, 49.57], [6.99, 2.49, 47.82], [6.29, 4.5, 44.4], [6.99, 2.48, 42.66], [6.29, 4.51, 40.91], [6.99, 2.49, 37.56], [6.27, 4.5, 35.81], [6.98, 2.49, 34.06], [-0.71, 2.08, 58.16], [-0.01, 0.06, 56.42], [-0.71, 2.08, 54.68], [-0.01, 0.06, 51.32], [-0.71, 2.08, 49.57], [-0.01, 0.06, 47.82], [-0.71, 2.08, 44.4], [-0.01, 0.06, 42.66], [-0.71, 2.08, 40.91], [-0.01, 0.06, 37.53], [-0.71, 2.09, 35.8], [-0.01, 0.05, 34.06], [3.49, 6.92, 58.16], [4.19, 4.91, 56.42], [3.49, 6.93, 54.68], [4.19, 4.91, 51.32], [3.49, 6.93, 49.57], [4.19, 4.91, 47.82], [3.49, 6.93, 44.4], [4.19, 4.91, 42.66], [3.49, 6.93, 40.91], [4.18, 4.9, 37.56], [3.48, 6.91, 35.8], [4.18, 4.89, 34.06], [2.79, 3.29, 58.16], [3.49, 1.27, 56.42], [2.79, 3.29, 54.68], [3.49, 1.27, 51.32], [2.79, 3.29, 49.57], [3.49, 1.28, 47.82], [2.79, 3.29, 44.4], [3.49, 1.27, 42.66], [2.79, 3.29, 40.91], [3.49, 1.26, 37.56], [2.8, 3.28, 35.81], [3.5, 1.26, 34.06], [5.59, 0.86, 58.16], [1.39, 7.33, 56.42], [5.59, 0.87, 54.68], [1.39, 7.33, 51.32], [5.59, 0.87, 49.57], [1.39, 7.34, 47.82], [5.59, 0.87, 44.4], [1.39, 7.33, 42.66], [5.59, 0.87, 40.91], [1.39, 7.33, 37.55], [5.59, 0.88, 35.81], [1.36, 7.33, 34.08]], "relaxed_positions_A": [[2.45, 1.42, 6.64], [0.0, 0.0, 8.12], [-0.0, 2.83, 8.05], [2.44, 1.41, 9.57], [-0.01, 2.83, 10.96], [0.0, 0.0, 12.43], [2.45, 1.41, 12.43], [0.0, 2.83, 13.9], [2.45, 1.41, 15.33], [0.0, 0.0, 16.8], [0.0, 2.83, 16.8], [2.45, 1.41, 18.27], [0.0, 2.83, 19.69], [0.0, 0.0, 21.17], [2.45, 1.41, 21.17], [0.0, 2.83, 22.64], [2.45, 1.41, 24.06], [0.0, 0.0, 25.53], [0.0, 2.83, 25.53], [2.48, 1.44, 27.03], [0.02, 3.03, 28.46], [9.78, 0.02, 29.2], [2.41, 1.43, 29.9], [-0.04, 2.22, 31.44], [0.0, 5.66, 6.64], [-2.45, 4.24, 8.12], [-2.45, 7.07, 8.05], [-0.01, 5.65, 9.57], [-2.46, 7.07, 10.96], [-2.45, 4.24, 12.43], [0.0, 5.66, 12.43], [-2.45, 7.07, 13.9], [0.0, 5.66, 15.33], [-2.45, 4.24, 16.8], [-2.45, 7.07, 16.8], [0.0, 5.66, 18.27], [-2.45, 7.07, 19.69], [-2.45, 4.24, 21.17], [0.0, 5.66, 21.17], [-2.45, 7.07, 22.64], [0.0, 5.66, 24.06], [-2.45, 4.24, 25.53], [-2.45, 7.07, 25.53], [-0.01, 5.66, 26.92], [-2.28, 6.99, 28.47], [-2.39, 4.32, 30.29], [-0.01, 5.67, 29.76], [-3.0, 7.44, 31.44], [7.35, 1.42, 6.64], [4.9, 0.0, 8.12], [4.9, 2.83, 8.05], [7.34, 1.41, 9.57], [4.89, 2.83, 10.96], [4.9, 0.0, 12.43], [7.35, 1.41, 12.43], [4.9, 2.83, 13.9], [7.35, 1.41, 15.33], [4.9, 0.0, 16.8], [4.9, 2.83, 16.8], [7.35, 1.41, 18.27], [4.9, 2.83, 19.69], [4.9, 0.0, 21.17], [7.35, 1.41, 21.17], [4.9, 2.83, 22.64], [7.35, 1.41, 24.06], [4.9, 0.0, 25.53], [4.9, 2.83, 25.53], [7.32, 1.44, 27.03], [4.89, 2.82, 28.51], [-0.01, 8.41, 30.33], [7.35, 1.41, 29.9], [4.9, 2.86, 31.48], [4.9, 5.66, 6.64], [2.45, 4.24, 8.12], [2.45, 7.07, 8.05], [4.89, 5.65, 9.57], [2.44, 7.07, 10.96], [2.45, 4.24, 12.43], [4.9, 5.66, 12.43], [2.45, 7.07, 13.9], [4.9, 5.66, 15.33], [2.45, 4.24, 16.8], [2.45, 7.07, 16.8], [4.9, 5.66, 18.27], [2.45, 7.07, 19.69], [2.45, 4.24, 21.17], [4.9, 5.66, 21.17], [2.45, 7.07, 22.64], [4.9, 5.66, 24.06], [2.45, 4.24, 25.53], [2.45, 7.07, 25.53], [4.9, 5.63, 27.04], [2.28, 6.97, 28.47], [2.36, 4.29, 30.31], [4.9, 5.69, 29.9], [3.02, 7.37, 31.45], [-0.0, 5.71, 58.24], [0.69, 3.69, 56.5], [-0.0, 5.71, 54.75], [0.69, 3.69, 51.39], [-0.01, 5.72, 49.64], [0.69, 3.7, 47.89], [-0.01, 5.71, 44.48], [0.69, 3.69, 42.73], [-0.01, 5.71, 40.98], [0.69, 3.69, 37.59], [-0.01, 5.71, 35.85], [0.71, 3.71, 34.13], [-2.8, 8.13, 58.24], [-2.11, 6.12, 56.5], [-2.8, 8.14, 54.75], [-2.11, 6.12, 51.39], [-2.81, 8.14, 49.64], [-2.11, 6.12, 47.89], [-2.8, 8.14, 44.48], [-2.11, 6.12, 42.73], [-2.8, 8.14, 40.98], [-2.11, 6.12, 37.59], [-2.79, 8.13, 35.84], [-2.1, 6.09, 34.13], [6.3, 4.5, 58.24], [6.99, 2.48, 56.5], [6.3, 4.5, 54.75], [6.99, 2.48, 51.39], [6.29, 4.5, 49.64], [6.99, 2.48, 47.89], [6.29, 4.5, 44.48], [6.99, 2.48, 42.73], [6.29, 4.5, 40.98], [7.0, 2.48, 37.59], [6.28, 4.5, 35.86], [6.98, 2.49, 34.12], [-0.7, 2.07, 58.24], [-0.01, 0.05, 56.5], [-0.7, 2.07, 54.75], [-0.01, 0.06, 51.39], [-0.71, 2.08, 49.64], [-0.01, 0.06, 47.89], [-0.71, 2.07, 44.48], [-0.01, 0.06, 42.73], [-0.71, 2.08, 40.98], [-0.01, 0.05, 37.56], [-0.71, 2.09, 35.84], [-0.01, 0.05, 34.12], [3.5, 6.92, 58.24], [4.19, 4.9, 56.5], [3.5, 6.92, 54.75], [4.19, 4.9, 51.39], [3.49, 6.93, 49.64], [4.19, 4.91, 47.89], [3.49, 6.92, 44.48], [4.19, 4.9, 42.73], [3.49, 6.93, 40.98], [4.18, 4.91, 37.59], [3.48, 6.91, 35.84], [4.18, 4.88, 34.12], [2.8, 3.28, 58.24], [3.49, 1.27, 56.5], [2.8, 3.29, 54.75], [3.49, 1.27, 51.39], [2.79, 3.29, 49.64], [3.49, 1.27, 47.89], [2.79, 3.29, 44.48], [3.49, 1.27, 42.73], [2.79, 3.29, 40.98], [3.49, 1.26, 37.59], [2.79, 3.27, 35.86], [3.51, 1.27, 34.12], [5.6, 0.86, 58.24], [1.39, 7.33, 56.5], [5.6, 0.86, 54.75], [1.39, 7.33, 51.39], [5.59, 0.87, 49.64], [1.39, 7.33, 47.89], [5.59, 0.86, 44.48], [1.39, 7.33, 42.73], [5.59, 0.86, 40.98], [1.39, 7.33, 37.59], [5.6, 0.87, 35.86], [1.36, 7.34, 34.13]], "largest_force_eV_per_A": 0.026}, "notes_on_the_results": {"warnings": ["Alone, the slab of MoTe₂ has states deep in its gap, as a face that isn't fully reconstructed does. Its bare levels, the dipole and the work may therefore be far from a real surface's, and so may the line-up where the crystals hardly bond.", "The joined cell has next to no gap in r²SCAN, so the offsets depend on how the states there are filled."]}, "run_times": ["structure search with the learned potential PET-MAD and D3 (180 atoms): 219 s on 16 vCPUs (Intel Xeon).", "r²SCAN+rVV10 potentials and edges of a bulk crystal in our DFT code, 2 runs (6 to 8 atoms): 4 to 24 s each on 16 vCPUs (AMD EPYC, Intel Xeon).", "HSE06 band edges of a bulk crystal in our DFT code, 2 runs (6 to 8 atoms): 6 to 31 s each on 16 vCPUs (AMD EPYC, Intel Xeon).", "r²SCAN+rVV10 relaxation of a slab in our DFT code, 3 runs (84 to 180 atoms): 53 to 1,331 s each on 16 vCPUs (AMD EPYC).", "r²SCAN+rVV10 single point of a slab in our DFT code (180 atoms): 885 s on 60 vCPUs (Intel Xeon).", "r²SCAN+rVV10 single point of a slab in our DFT code, 2 runs (84 to 96 atoms): 153 to 180 s each on 16 vCPUs (AMD EPYC)."]}